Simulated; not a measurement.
{"formula": "TaPtSe5", "space_group": "Cmcm", "property": "plasma frequency and Fermi velocity", "method": {"name": "r²SCAN+rVV10", "program": "The DFT code and BoltzTraP2 26.3.1", "known_error": "In our tests on 28 metals, its plasma frequencies missed the measured ones by 13% in the median and were mostly too high, most of all in the magnets Fe and FeSn, at 1.7 and 2.6 times the measured."}, "notes": ["BoltzTraP2 interpolated the bands from 2134 irreducible k-points. The sums over the Fermi surface are at 300 K, without spin–orbit coupling. The plasma frequency is Drude's, unscreened. All electrons are taken to have one mean free path λ, which isn't calculated. Correlations that make electrons heavier are left out."], "values": {"plasma_frequency_eV": 2.84, "rms_fermi_velocity_1e5_m_per_s": 6.03, "resistivity_times_mean_free_path_1e-16_ohm_m2": 39.1, "lowest_plasma_frequency_eV": 0.54, "highest_plasma_frequency_eV": 3.96, "resistivity_times_mean_free_path_along_best_axis_1e-16_ohm_m2": 21.4, "resistivity_times_mean_free_path_along_worst_axis_1e-16_ohm_m2": 552}, "structure": {"cell": {"a": 3.51, "b": 12.692, "c": 14.294}, "sites": [["Pt", "4a", 0, 0, 0], ["Ta", "4c", 0, 0.4947, 0.25], ["Se", "4c", 0, 0.8418, 0.25], ["Se", "8f", 0, 0.1027, 0.1483], ["Se", "8f", 0, 0.3923, 0.0809]], "relaxed_in": "r²SCAN+rVV10", "starting_structure": "a guess, made by putting other elements into another crystal's structure, and relaxing or resizing it with learned potentials"}, "ground_state": {"method": "r²SCAN+rVV10", "program": "dft", "energy_above_hull_meV_per_atom": 24, "magnetic_order": "none"}, "notes_on_the_results": {"notes": ["The plasma frequency is 3.96 eV along a, 2.87 along c and 0.54 along b, with a root mean square of 2.84. On their own k-mesh, these sums have 0.19 states per eV and atom at the Fermi level.", "The resistivity times λ is 21.4 × 10⁻¹⁶ Ω m² along a, 35.6 along c and 552 along b, with a harmonic mean of 39.1."]}, "run_times": {"this_property": ["r²SCAN+rVV10 single point with band energies, 10 runs (14 atoms, 160 k-points): from 16 s (bands at 68 k-points) to 81 s (bands at 1,067 k-points) on 16 vCPUs (AMD EPYC), summing to 7.5 min.", "BoltzTraP2, band interpolation and Boltzmann transport, 5 runs (14 atoms, 5 bands): from 3 s (68 irreducible k-points) to 18 s (2,134 irreducible k-points) on 4 vCPUs (AMD EPYC), summing to 32 s.", "Together these used 2.0 vCPU-hours."]}}